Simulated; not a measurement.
{"series": "Adsorption of the compounds MH4 on hydroxylated bixbyite Y₂O₃(111), with 3.1 bridging OH per nm²", "what_changes": "the central atom M", "about": "These values are gathered from the members' own records, and the series may have further members that aren't given here. A pair of members is compared in the methods that have both. The methods disagree on it if two put it in opposite orders, each by more than any stated margin, and it's otherwise too close to tell if one is within that margin. Signs are counted likewise. A percentage is null where the mean size is within the margin. Agreement between methods doesn't show that they're right.", "quantities": [{"quantity": "adsorption energy, in eV", "methods_and_checks": ["Plane-wave PAW DFT, with one adsorbate in a periodic slab's cell. A learned potential proposed the poses, r²SCAN+rVV10 relaxed the best, and the other functionals took its lowest structure, which they relaxed again on metals and left as it was elsewhere, so another form may be lower in them. Each value is for the lowest structure found in which the adsorbate stays whole, counted from the clean slab and the free adsorbate, and is negative for binding. A member that reacted in every start, or in effect in its lowest structure, is missing. Reactions weren't searched for and no barrier was calculated, so a member with no remark on a lower product may be only metastable too. Members can also differ in their cell, as each one's coverage shows, and unlike surfaces in their slab's thickness and in how fully they're ended."], "members": [{"member": "CH4", "note": "0.5 per nm²; no bond to the surface; its class is unchecked against measurements", "r²SCAN+rVV10": -0.31, "rev-vdW-DF2": -0.24, "RPBE-D3": -0.33, "HSE06-D3": -0.34, "ωB97M-V": -0.32}, {"member": "SiH4", "note": "0.5 per nm²; Si bonded to the surface's O at 1.78 Å; its class is unchecked against measurements", "r²SCAN+rVV10": -0.89, "rev-vdW-DF2": -0.64, "RPBE-D3": -0.49, "HSE06-D3": -1.04, "ωB97M-V": -0.88}, {"member": "GeH4", "note": "0.5 per nm²; H partly bonded to the surface's Y at 2.73 Å; its class is unchecked against measurements", "r²SCAN+rVV10": -0.41, "rev-vdW-DF2": -0.33, "RPBE-D3": -0.38, "HSE06-D3": -0.51, "ωB97M-V": -0.43}], "agreement": {"margin": 0.05, "all methods": {"on_each_member's_sign": {"agree": 3, "disagree": 0}, "on_each_pair's_order": {"agree": 2, "disagree": 0, "too_close_to_tell": 1}}, "rev-vdW-DF2 against r²SCAN+rVV10": {"on_each_member's_sign": {"agree": 3, "disagree": 0}, "on_each_pair's_order": {"agree": 3, "disagree": 0}, "mean_difference": 0.133, "mean_absolute_difference_as_percent_of_the_mean_size": 24.8, "mean_absolute_difference_in_changes_between_members_as_percent_of_their_mean_size": 31.0}, "RPBE-D3 against r²SCAN+rVV10": {"on_each_member's_sign": {"agree": 3, "disagree": 0}, "on_each_pair's_order": {"agree": 2, "disagree": 0, "too_close_to_tell": 1}, "mean_difference": 0.137, "mean_absolute_difference_as_percent_of_the_mean_size": 28.0, "mean_absolute_difference_in_changes_between_members_as_percent_of_their_mean_size": 72.4}, "HSE06-D3 against r²SCAN+rVV10": {"on_each_member's_sign": {"agree": 3, "disagree": 0}, "on_each_pair's_order": {"agree": 3, "disagree": 0}, "mean_difference": -0.0933, "mean_absolute_difference_as_percent_of_the_mean_size": 17.4, "mean_absolute_difference_in_changes_between_members_as_percent_of_their_mean_size": 20.7}, "ωB97M-V against r²SCAN+rVV10": {"on_each_member's_sign": {"agree": 3, "disagree": 0}, "on_each_pair's_order": {"agree": 3, "disagree": 0}, "mean_difference": -0.00667, "mean_absolute_difference_as_percent_of_the_mean_size": 2.5, "mean_absolute_difference_in_changes_between_members_as_percent_of_their_mean_size": 5.2}}}]}